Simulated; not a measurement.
{"series": "Ordered monolayers: Si–H* + R–CH=CH₂ → Si–CH₂CH₂R*; Si(111), with one H on each top Si atom; 2.23 molecules per nm²", "what_changes": "the tail", "about": "These values are gathered from the members' own records, and the series may have further members that aren't given here. A pair of members is compared in the methods that have both. The methods disagree on it if two put it in opposite orders, each by more than any stated margin, and it's otherwise too close to tell if one is within that margin. Signs are counted likewise. A percentage is null where the mean size is within the margin. Agreement between methods doesn't show that they're right.", "quantities": [{"quantity": "the energy of the equation, per molecule, in eV", "methods_and_checks": ["Plane-wave PAW DFT in VASP 6.6.1, at 0 K with no vibrations. rev-vdW-DF2 relaxed the structures, and r²SCAN+rVV10, optB88-vdW and BEEF-vdW are single points on those. These calculations missed our marks against measured monolayers, as their changes of work function are off by 69 to 87%, mostly too negative, and their energies are unchecked. A second, harder search of 55 random layers found a packing over 0.1 eV lower for 3 of them, by up to 0.3 eV (16%). It moved their changes of work function, which depend strongly on the packing, by about 0.14 eV (12%) on average, and by up to 1.6 eV."], "members": [{"member": "R = 1H,1H,2H,2H-perfluorohexyl", "rev-vdW-DF2": -1.84, "r²SCAN+rVV10": -1.95, "optB88-vdW": -2.06, "BEEF-vdW": -1.7}, {"member": "R = 1H,1H,2H,2H-perfluorodecyl", "rev-vdW-DF2": -2.07, "r²SCAN+rVV10": -2.22, "optB88-vdW": -2.48, "BEEF-vdW": -2.04}], "agreement": {"margin": 0.1, "all methods": {"on_each_member's_sign": {"agree": 2, "disagree": 0}, "on_each_pair's_order": {"agree": 1, "disagree": 0}}, "r²SCAN+rVV10 against rev-vdW-DF2": {"on_each_member's_sign": {"agree": 2, "disagree": 0}, "on_each_pair's_order": {"agree": 1, "disagree": 0}, "mean_difference": -0.13, "mean_absolute_difference_as_percent_of_the_mean_size": 6.6, "mean_absolute_difference_in_changes_between_members_as_percent_of_their_mean_size": 17.4}, "optB88-vdW against rev-vdW-DF2": {"on_each_member's_sign": {"agree": 2, "disagree": 0}, "on_each_pair's_order": {"agree": 1, "disagree": 0}, "mean_difference": -0.315, "mean_absolute_difference_as_percent_of_the_mean_size": 16.1, "mean_absolute_difference_in_changes_between_members_as_percent_of_their_mean_size": 82.6}, "BEEF-vdW against rev-vdW-DF2": {"on_each_member's_sign": {"agree": 2, "disagree": 0}, "on_each_pair's_order": {"agree": 1, "disagree": 0}, "mean_difference": 0.085, "mean_absolute_difference_as_percent_of_the_mean_size": 4.3, "mean_absolute_difference_in_changes_between_members_as_percent_of_their_mean_size": 47.8}}}, {"quantity": "the change of work function, in eV", "methods_and_checks": ["Plane-wave PAW DFT in VASP 6.6.1, at 0 K with no vibrations. rev-vdW-DF2 relaxed the structures, and r²SCAN+rVV10, optB88-vdW and BEEF-vdW are single points on those. These calculations missed our marks against measured monolayers, as their changes of work function are off by 69 to 87%, mostly too negative, and their energies are unchecked. A second, harder search of 55 random layers found a packing over 0.1 eV lower for 3 of them, by up to 0.3 eV (16%). It moved their changes of work function, which depend strongly on the packing, by about 0.14 eV (12%) on average, and by up to 1.6 eV."], "members": [{"member": "R = 1H,1H,2H,2H-perfluorohexyl", "rev-vdW-DF2": -0.16, "r²SCAN+rVV10": -0.15, "optB88-vdW": -0.16, "BEEF-vdW": -0.16}, {"member": "R = 1H,1H,2H,2H-perfluorodecyl", "rev-vdW-DF2": -0.11, "r²SCAN+rVV10": -0.1, "optB88-vdW": -0.12, "BEEF-vdW": -0.11}], "agreement": {"margin": 0.3, "all methods": {"on_each_member's_sign": {"agree": 0, "disagree": 0, "too_close_to_tell": 2}, "on_each_pair's_order": {"agree": 0, "disagree": 0, "too_close_to_tell": 1}}, "r²SCAN+rVV10 against rev-vdW-DF2": {"on_each_member's_sign": {"agree": 0, "disagree": 0, "too_close_to_tell": 2}, "on_each_pair's_order": {"agree": 0, "disagree": 0, "too_close_to_tell": 1}, "mean_difference": 0.01, "mean_absolute_difference_as_percent_of_the_mean_size": null, "mean_absolute_difference_in_changes_between_members_as_percent_of_their_mean_size": null}, "optB88-vdW against rev-vdW-DF2": {"on_each_member's_sign": {"agree": 0, "disagree": 0, "too_close_to_tell": 2}, "on_each_pair's_order": {"agree": 0, "disagree": 0, "too_close_to_tell": 1}, "mean_difference": -0.005, "mean_absolute_difference_as_percent_of_the_mean_size": null, "mean_absolute_difference_in_changes_between_members_as_percent_of_their_mean_size": null}, "BEEF-vdW against rev-vdW-DF2": {"on_each_member's_sign": {"agree": 0, "disagree": 0, "too_close_to_tell": 2}, "on_each_pair's_order": {"agree": 0, "disagree": 0, "too_close_to_tell": 1}, "mean_difference": 0.0, "mean_absolute_difference_as_percent_of_the_mean_size": null, "mean_absolute_difference_in_changes_between_members_as_percent_of_their_mean_size": null}}}]}